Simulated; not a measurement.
{"material": "amorphous Si₇₀Mg₃₀ oxynitride with 24% N", "family": "silicate, aluminate and oxynitride glasses", "design": {"Al": 0, "Mg": 30, "Sr": 0, "La": 0, "Y": 0, "Sc": 0, "Ta": 0, "Ti": 0, "nitrogen": 24}, "nominal_atomic_percent": {"Si": 27.8, "Mg": 11.91, "O": 45.82, "N": 14.47}, "method": "One small cell of this glass, which a learned potential quenched from the melt. r²SCAN in the DFT code relaxed the atoms without spin, in a cell whose volume the potential had set, and HSE06 was run on the result. A gap lies between a cell's highest filled and lowest empty levels at Γ, so tail and defect states count. The formation energy is from the elements' crystals and O₂ and N₂ molecules, with no correction. The quench is many orders of magnitude faster than any real melt's, and the glass has no hydrogen or pores, so a deposited film may be denser or lighter. This composition may crystallise, unmix or lose nitrogen when it is really melted.", "check_against_measurements": "None of these values has been checked against measurements.", "atoms_in_the_cell": {"Mg": 10, "N": 12, "O": 38, "Si": 23}, "shows_crystalline_order": false, "formation_energy_ev_per_atom": -2.384, "r2scan_gap_ev": 3.752, "hse06_gap_ev": 4.705, "relaxation": {"converged": true, "steps": 7, "energy_change_ev": -0.155, "largest_force_left_ev_per_angstrom": 0.026}, "structure_from_the_learned_potential": {"cubic_cell_side_angstrom": 10.152, "positions_angstrom": {"Mg": [[7.863, 7.239, 3.541], [1.869, 3.179, 2.171], [1.912, 8.601, 6.409], [10.013, 6.548, 6.193], [4.858, 3.265, 6.783], [4.995, 10.004, 5.593], [2.132, 6.287, 3.864], [2.167, 1.376, 6.583], [9.005, 4.031, 1.845], [3.869, 1.319, 0.842]], "N": [[6.205, 1.437, 6.436], [9.229, 8.316, 2.455], [7.979, 6.242, 5.645], [3.978, 6.628, 8.516], [6.245, 8.512, 3.375], [4.849, 7.436, 1.146], [0.852, 2.115, 8.975], [5.928, 2.43, 1.105], [9.919, 9.373, 9.761], [1.136, 7.189, 7.858], [0.877, 7.573, 4.802], [7.865, 0.38, 1.664]], "O": [[1.199, 9.821, 3.314], [3.326, 2.503, 7.791], [2.836, 4.568, 3.246], [6.518, 3.386, 8.263], [8.778, 7.668, 7.734], [8.185, 5.252, 3.209], [8.67, 2.403, 0.25], [4.719, 4.855, 0.258], [4.511, 4.405, 5.314], [5.435, 9.976, 1.333], [7.429, 8.338, 0.356], [2.476, 0.188, 10.051], [6.792, 0.931, 9.246], [9.024, 4.249, 8.725], [6.252, 1.009, 3.883], [7.236, 4.682, 0.5], [5.242, 8.894, 9.055], [0.608, 4.773, 1.388], [6.155, 7.852, 6.912], [4.199, 6.589, 3.751], [9.526, 4.132, 5.236], [1.969, 4.6, 8.433], [6.968, 5.913, 8.294], [1.329, 10.044, 7.606], [8.622, 1.869, 7.764], [3.167, 0.447, 5.101], [2.404, 6.312, 0.134], [1.082, 2.193, 5.348], [5.501, 4.595, 2.721], [8.652, 1.613, 4.857], [2.979, 1.488, 2.612], [7.009, 3.558, 4.951], [2.856, 3.01, 0.34], [10.126, 2.842, 2.993], [9.954, 6.797, 10.128], [3.859, 8.738, 6.714], [3.605, 9.014, 3.141], [1.432, 7.228, 2.238]], "Si": [[10.003, 7.855, 8.856], [1.14, 0.302, 9.195], [5.798, 4.063, 1.212], [9.954, 2.626, 4.583], [7.448, 6.905, 7.093], [4.15, 6.33, 0.077], [2.299, 6.177, 8.507], [7.078, 1.915, 5.02], [6.532, 10.055, 2.676], [7.236, 1.557, 0.572], [0.535, 8.327, 3.289], [0.935, 6.268, 1.004], [4.33, 4.875, 3.815], [2.722, 0.217, 3.543], [4.76, 7.988, 7.794], [9.43, 2.657, 8.937], [6.998, 1.785, 7.886], [8.756, 9.147, 1.047], [5.826, 8.661, 0.374], [2.33, 3.064, 8.983], [7.437, 4.572, 9.01], [4.743, 7.885, 2.868], [8.094, 4.789, 4.763]]}}, "structure_relaxed_by_dft": {"cubic_cell_side_angstrom": 10.152, "positions_angstrom": {"Mg": [[7.853, 7.228, 3.527], [1.862, 3.176, 2.199], [1.948, 8.692, 6.345], [10.042, 6.627, 6.2], [4.861, 3.291, 6.795], [4.961, 9.966, 5.549], [2.146, 6.31, 3.84], [2.129, 1.415, 6.596], [9.016, 4.042, 1.858], [3.85, 1.327, 0.866]], "N": [[6.189, 1.424, 6.421], [9.216, 8.316, 2.47], [8.023, 6.219, 5.683], [3.988, 6.625, 8.539], [6.244, 8.541, 3.394], [4.841, 7.45, 1.163], [0.858, 2.114, 8.953], [5.9, 2.424, 1.079], [9.932, 9.388, 9.773], [1.171, 7.228, 7.86], [0.906, 7.606, 4.789], [7.866, 0.402, 1.665]], "O": [[1.183, 9.838, 3.264], [3.325, 2.517, 7.801], [2.837, 4.58, 3.255], [6.53, 3.364, 8.266], [8.801, 7.667, 7.752], [8.176, 5.258, 3.233], [8.622, 2.417, 0.19], [4.71, 4.859, 0.29], [4.49, 4.452, 5.336], [5.412, 9.985, 1.339], [7.406, 8.355, 0.389], [2.483, 0.214, 10.069], [6.788, 0.902, 9.221], [9.029, 4.241, 8.699], [6.2, 1.034, 3.858], [7.239, 4.667, 0.522], [5.228, 8.884, 9.058], [0.607, 4.795, 1.422], [6.186, 7.812, 6.941], [4.222, 6.597, 3.761], [9.53, 4.073, 5.196], [1.975, 4.611, 8.397], [6.992, 5.895, 8.342], [1.353, 10.055, 7.618], [8.621, 1.863, 7.722], [3.088, 0.364, 5.136], [2.4, 6.287, 0.134], [1.085, 2.139, 5.275], [5.501, 4.553, 2.741], [8.626, 1.577, 4.792], [3.01, 1.498, 2.655], [6.998, 3.555, 4.964], [2.834, 3.02, 0.349], [10.113, 2.803, 2.942], [9.982, 6.793, 10.116], [3.891, 8.681, 6.699], [3.606, 9.025, 3.153], [1.439, 7.251, 2.231]], "Si": [[10.034, 7.875, 8.865], [1.167, 0.31, 9.196], [5.795, 4.054, 1.222], [9.946, 2.577, 4.532], [7.478, 6.871, 7.132], [4.139, 6.335, 0.108], [2.298, 6.186, 8.525], [7.065, 1.912, 5.0], [6.524, 10.074, 2.666], [7.219, 1.553, 0.546], [0.535, 8.344, 3.281], [0.94, 6.276, 1.024], [4.329, 4.876, 3.824], [2.695, 0.217, 3.55], [4.783, 7.963, 7.797], [9.438, 2.645, 8.897], [7.006, 1.757, 7.865], [8.757, 9.157, 1.064], [5.805, 8.676, 0.384], [2.324, 3.076, 8.987], [7.454, 4.537, 9.036], [4.74, 7.902, 2.883], [8.113, 4.77, 4.782]]}}, "run_times": ["a learned potential's quench at 7 K/ps in LAMMPS, 4 melts to a run, 4 runs (400 to 401 atoms): 3,990 to 4,203 s each on 4 vCPUs (AMD EPYC).", "a learned potential's quench of 6 small cells in LAMMPS (83 atoms): 349 s on 4 vCPUs (AMD EPYC).", "r²SCAN relaxation, 6 runs (81 to 83 atoms): 27 to 75 s each on 16 vCPUs (Intel Xeon).", "r²SCAN single point, 6 runs (81 to 83 atoms): 7 to 14 s each on 16 vCPUs (Intel Xeon).", "HSE06 single point, 6 runs (81 to 83 atoms): 15 to 47 s each on 16 vCPUs (Intel Xeon)."]}